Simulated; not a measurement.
{"property": "binding of a point defect to a dislocation", "host": "W", "host_structure": "bcc", "dislocation": "⟨100⟩ edge dislocation", "burgers_vector": "⟨100⟩, 3.15 Å long", "line": "⟨011⟩", "glide_plane": "{011}", "defect": "Au in place of W", "series": ["Substitutes for W, and its vacancy, at the ⟨100⟩ edge dislocation in W, by defect", "Au in place of W at the dislocations of W, by dislocation", "Substitutional Au at the ⟨100⟩ edge dislocation in bcc elements, by host"], "definition": "The defect's energy in the perfect crystal less that at its best place found at the core, each over the same cell without it, so that a positive value means attraction. The defect is defined by the atoms added and removed, and may take any shape.", "cell": "A periodic cell of 588 atoms, 8.9 Å long along the line, has two straight dislocations of opposite sign. Each lies 20 Å from the nearest other, and the cell was strained to cancel its mean normal stresses across the line, which leaves shear stresses of up to 0.7 GPa. One dislocation takes the defect.", "method": "Plane-wave PAW DFT in our DFT code, at 0 K, with no vibrations or spin–orbit coupling. Every run has a cutoff of 330 eV (the middle of its fade, and below the program's default for many elements), with our DFT code's larger frozen core for W, and Gaussian smearing of 0.25 eV. PBEsol relaxed the structures, at its own lattice. The values in r²SCAN and RPBE are single points on those, scaled to each one's own volume. Each supercell's energy follows our DFT code's search for lower electronic states, magnetic ones included. The reference is a perfect supercell of 252 atoms with the same length along the line. Forces are under 0.02 eV/Å, with the atoms over 11 Å across the line from the defect held, on a 1×1×2 k-mesh that is shifted by a quarter step. Half-shifted meshes of 2×2×7 and 3×3×7 in the two cells, run from the same moments with no new search, change PBEsol's binding by -0.05 eV, which is added to each method's value. They also decide between places within 0.08 eV.", "search": "At the core the learned potential PET-MAD made 47 relaxations, from unlike sites and from random leaps. DFT relaxed 5 structures: the lowest of those and some sites picked for their strain or bonding. The perfect crystal was searched likewise, with 1 in DFT.", "known_errors": "This kind of calculation narrowly missed its check against measurements. r²SCAN gave 9 of 13 bindings within a factor of 1.5 (median error 18%), while H in Al, N in Fe, O in Ta and Ag in Al were 36 to 70% too weak. Differences between like cases had 13 of 16 signs right, but a median error of 53%, where 50% was allowed. That covers only the hosts Al, Fe, Ni, Cu, Ag, Ta and W. In a test with embedded-atom potentials, this cell bound a vacancy 3% more strongly in W and 0% more strongly in Fe than a cell over twice as wide. In 5 DFT repeats, a line at least half as long again changed the binding by 0.015 eV (3%) on average. In 11 random cases, a search twice as wide and from another seed changed none by over 0.03 eV (3%). On nine bindings in Al, Cu, Mo and W, eight of them in smaller cells, r²SCAN in VASP differed by 0.012 eV (2%) on average, and by at most 0.035 eV (9%). On 27 in Al, Nb and Ta it differed by 0.029 eV (4%) on average, and most for Fe, whose moments differed too: by 0.12 eV (14%) in Ta, and by 0.23 eV in Nb, where our DFT code found no binding. In 58 tests of r²SCAN, PBEsol and RPBE on small cells, these settings gave forces within 0.5% of those at 600 eV with the default cores.", "binding_energy_eV": {"PBEsol": 1.95, "r²SCAN": 2.0, "RPBE": 1.91}, "agreement": "All find attraction. They span 0.09 eV, or 5% of their mean size.", "by_place": {"about": "PBEsol's binding at each unlike place that it relaxed, on the relaxations' mesh, plus the finer meshes' change of the best place's binding. So the other rows can be 0.1 eV off.", "columns": ["x from the core's middle (Å)", "y", "the clean site's volume (% over the crystal's)", "nearest atoms", "binding (eV)"], "rows": [[0.8, 1.4, 24.5, "9 W at 2.63–3.20 Å", 1.95], [-0.8, 3.0, 18.6, "12 W at 2.87–3.13 Å", 1.8], [-0.6, -0.9, 0.9, "9 W at 2.55–2.97 Å", 1.72], [0.8, -1.1, -5.7, "9 W at 2.58–2.81 Å", 1.67], [16.0, -0.6, -0.1, "14 W at 2.77–3.16 Å", -0.01, "between the dislocations"]]}, "structures_in_PBEsol": {"about": "Of the main states. Atoms are given in Å from the guest, with z along the line, and at the core y normal to {011}. The crystal's nearest neighbours are 2.73 Å apart. A Löwdin charge depends on its basis, and suits only a comparison of the two places.", "clean_core": {"atoms_unlike_the_crystal's_by_common_neighbour_analysis_in_4.46_ang_of_line": {"other": 10}}, "at_the_core": {"ang_from_the_core's_middle": 1.6, "side": "away from the extra half-plane (stretched)", "clean_site's_Voronoi_volume_percent_over_the_crystal's": 24.5, "nearest_atoms": "9 W at 2.63–3.20 Å", "ang_off_its_site": 0.72, "host_atoms_that_moved_over_0.3_bonds": 0, "Lowdin_charge_e": 0.54, "moment_added_to_the_cell_muB": 0.0, "atoms": ["Au 0.00 0.00 0.00", "W -0.01 -2.63 0.00", "W -1.95 1.90 0.00", "W 1.98 1.87 0.00", "W 0.01 1.75 -2.20", "W 0.01 1.75 2.20", "W 2.29 -0.21 -2.21", "W 2.29 -0.21 2.21", "W -2.28 -0.15 -2.23", "W -2.28 -0.15 2.23", "W 1.36 -2.61 -2.25", "W 1.36 -2.62 2.25", "W -1.42 -2.62 2.22", "W -1.42 -2.62 -2.22", "W -2.83 -2.44 0.00", "W 2.81 -2.48 0.00", "W -3.96 -0.10 0.00", "W 3.96 -0.15 0.00", "W 0.00 3.97 0.00"]}, "in_the_perfect_crystal": {"nearest_atoms": "14 W at 2.78–3.13 Å", "ang_off_its_site": 0.01, "host_atoms_that_moved_over_0.3_bonds": 0, "Lowdin_charge_e": 0.66, "moment_added_to_the_cell_muB": 0.0, "atoms": ["Au 0.00 0.00 0.00", "W -1.60 0.00 -2.27", "W 1.61 -2.27 0.01", "W -1.60 2.27 0.00", "W -1.60 -2.27 0.00", "W 1.61 0.00 -2.27", "W 1.61 0.00 2.27", "W -1.60 0.00 2.28", "W 1.61 2.28 0.01", "W 0.00 -2.21 -2.21", "W -3.12 0.00 0.01", "W 0.00 2.21 -2.21", "W 0.00 -2.21 2.21", "W 3.13 0.01 0.00", "W 0.00 2.21 2.21"]}}, "run_times": ["PBEsol relaxation of the host alone in the dipole's cell, with a search for lower electronic states, in our DFT code (588 atoms): 131 s on one H200.", "a search of a defect's sites and shapes, with the learned potential PET-MAD, 2 runs (252 to 588 atoms): 79 to 168 s each on 16 vCPUs (AMD EPYC, Intel Xeon).", "PBEsol relaxation of the defect in the dipole's cell, with a search for lower electronic states, in our DFT code, 5 runs (588 atoms): 117 to 142 s each on one H100.", "PBEsol single point of the host alone in the dipole's cell, on a finer mesh, in our DFT code (588 atoms): 66 s on one H200.", "PBEsol single point of the defect in the dipole's cell, on a finer mesh, in our DFT code (588 atoms): 66 s on one H100.", "r²SCAN single point of the defect in the dipole's cell, with a search for lower electronic states, in our DFT code (588 atoms): 216 s on one H100.", "r²SCAN single point of the host alone in the dipole's cell, with a search for lower electronic states, in our DFT code (588 atoms): 182 s on one H200.", "RPBE single point of the defect in the dipole's cell, with a search for lower electronic states, in our DFT code (588 atoms): 102 s on one H100.", "RPBE single point of the host alone in the dipole's cell, with a search for lower electronic states, in our DFT code (588 atoms): 100 s on one H200.", "PBEsol relaxation of the host alone in the perfect supercell, with a search for lower electronic states, in our DFT code (252 atoms): 553 s on 16 vCPUs (AMD EPYC).", "PBEsol relaxation of the defect in the perfect supercell, with a search for lower electronic states, in our DFT code (252 atoms): 27 s on one H100.", "PBEsol single point of the host alone in the perfect supercell, on a finer mesh, in our DFT code (252 atoms): 38 s on one H200.", "PBEsol single point of the defect in the perfect supercell, on a finer mesh, in our DFT code (252 atoms): 29 s on one H100.", "r²SCAN single point of the defect in the perfect supercell, with a search for lower electronic states, in our DFT code (252 atoms): 37 s on one H100.", "r²SCAN single point of the host alone in the perfect supercell, with a search for lower electronic states, in our DFT code (252 atoms): 1,137 s on 16 vCPUs (AMD EPYC).", "RPBE single point of the defect in the perfect supercell, with a search for lower electronic states, in our DFT code (252 atoms): 24 s on one H100.", "RPBE single point of the host alone in the perfect supercell, with a search for lower electronic states, in our DFT code (252 atoms): 642 s on 16 vCPUs (AMD EPYC)."]}